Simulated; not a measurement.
{"reaction": "Mo(CH2CHCH2)Cp(CO) + CH3OH → MoH(CH2CHCH2)(CH3O)Cp(CO)", "what": "Oxidative addition in the gas: the metal inserts into the O–H bond of CH3OH.", "abbreviations": {"Cp": "cyclopentadienyl, C5H5", "CH2CHCH2": "allyl"}, "about": "One reaction of two uncharged molecules in the gas. The first is a precursor for atomic layer or chemical vapour deposition, a fragment of one or the product of its earlier exchanges, and the other a co-reactant, etchant, by-product or radical that it may meet. Such reactions run where doses overlap, and are only analogues of those on a surface. The reaction was listed by rule, so the same pair may react faster in another way, and its molecules may never have been made. Each is taken as a monomer, though some, such as BH3 and many of Al's, dimerise. Formulas show which atoms are joined, and no multiple bonds.", "method": {"program": "PySCF 2.15.1, in Gaussian basis sets with density fitting. Elements beyond Kr have scalar-relativistic core potentials, and lighter ones no relativity.", "search": "The learned potential OrbMol-v2 searched each molecule's shapes, conformers and spins. It sought the path from random guesses with the bonds half made, and by drawing the free molecules together, and followed each saddle down on both sides. Isomers of one complex are taken to interconvert freely.", "structures": "The lowest few forms of each molecule and the lowest path's saddles were relaxed in ωB97X-D3(BJ), in def2-TZVP with def2-SVP on C and H. So were that path's intermediates, and the reactants' complex and the deepest one where the potential binds them by over 34 kJ/mol, in one whole spin. That functional also gave the harmonic vibrations (by finite differences), the dipoles, the Mayer bond orders and the Hirshfeld charges, whose free atoms are spherical, spin-restricted Hartree–Fock ones.", "energies": "Single points on those structures in def2-TZVPD, with no counterpoise correction. ωB97M-V is the main method, and each molecule has the spin that is lowest in it. Open shells are unrestricted, and so is a singlet saddle, pair's complex or molecule with a partly filled d shell, where ωB97X-D3(BJ) finds that lower. Those states were tested for stability only in that functional, from which the others start. The d⁰ molecules of Cr, Ru and Os were tested too, unless a doubt says otherwise, but are taken as open shells only where all four functionals prefer that by 8 kJ/mol or more, since exact exchange favours it. Other singlet molecules are restricted and untested. r²SCAN has no exact exchange, and usually puts barriers too low. Spin–orbit coupling is left out, but for the levels of free O, OH and halogen atoms, which are from separate first-order PBE0 runs in our DFT code.", "thermal_terms": "Ideal gases at 1 bar, of rigid rotors with unscaled harmonic vibrations, each in one conformer. The entropy of modes under about 100 cm⁻¹ is damped by Grimme's formula. All the methods share these terms.", "rates": "Transition-state theory from the free reactants over each saddle, with Eckart's tunnelling. That is in series with their meeting, as hard spheres 5 Å across, and with the products' parting, by detailed balance with such a meeting (or for a single product, with its falling apart at kT/h). They're forward rates, in the limit of high pressure, with any complex in a steady state. An error of 10 kJ/mol changes one eightfold at 300 °C. The shared entropies' error can be tenfold too, and isn't in the spread."}, "known_errors": ["Against measurements on small molecules, ωB97M-V missed three of our five marks. Its reaction enthalpies are off by 7 kJ/mol on average (8%) in 27 cases with no transition metal, which passed, and by 20 (24%) in 14 with one, which missed. Its 16 rates of abstraction are off threefold on average, which passed. Its 12 other rates are off twentyfold, and their changes between like cases by 106%, which missed. The worst are its only two of transition metals: Ti(NMe2)4 with NH3 is ten million times too slow, for no known reason, and Fe(CO)4 with H2, which changes spin, 20,000 times too fast. Its 20 activation energies are off by 7 kJ/mol (42%), which missed. In that order CCSD(T), which lacks that Ti case, is off by 6%, 16%, elevenfold, eightfold and 21%. Four more cases have no calculated rate. Nearly all the rates are of silanes and germanes, and none is of Mo, W, Ru, Rh or Ir, nor of an exchange between centres, a silylation, an addition to an oxo or a transfer of O.", "In 47 random cases with a rate, most of them small, a separate search from other random starts gave one over ten times higher in 1 (2%), by 300,000 times, and over ten times lower in 2.", "DFT refines only the potential's lowest saddle for a stage, unless that fails. "], "molecules": {"Mo(CH2CHCH2)Cp(CO)": {"spin": "singlet", "other_spins_over_it_kJ_mol": {"triplet": {"ωB97M-V": 10.3, "PW6B95-D3(BJ)": 19.9, "PBE0-D3(BJ)": 11.0, "r²SCAN-D4": 9.8}}, "charges_e": ["Mo +0.43"], "dipole_D": 2.47, "symmetry_number": 1}, "CH3OH": {"spin": "singlet", "reacting_bonds": ["O–H 0.96 Å, order 0.98"], "charges_e": ["O -0.26"], "dipole_D": 1.78, "symmetry_number": 1}, "MoH(CH2CHCH2)(CH3O)Cp(CO)": {"spin": "singlet", "reacting_bonds": ["Mo–O 2.05 Å, order 0.72", "Mo–H 1.68 Å, order 0.89"], "charges_e": ["Mo +0.47"], "dipole_D": 2.93, "symmetry_number": 1}}, "the_parted_bond_in_the_product": "O–H 2.44 Å, order 0.00", "reaction_enthalpy_at_298_K_kJ_mol": {"ωB97M-V": -51.5, "PW6B95-D3(BJ)": -50.7, "PBE0-D3(BJ)": -48.0, "r²SCAN-D4": -69.9, "range": "21.9 kJ/mol, 40% of their mean size", "signs": "agree"}, "of_which_zero_point_kJ_mol": 2.5, "reaction_entropy_at_298_K_J_mol_K": -185.9, "ωB97M-V_reaction_free_energy_at_1_bar_kJ_mol": {"100 °C": 17.9, "200 °C": 36.4, "300 °C": 54.7, "400 °C": 72.8}, "paths": [{"whole_spin": "singlet", "tries": 312, "path": "The lowest found. A lower one may exist.", "stages": [{"saddle_between": "the reactants' complex and the product, by descents on the potential, whose saddle is like this one", "imaginary_mode_cm-1": "1046i", "enthalpy_over_the_free_reactants_at_298_K_kJ_mol": {"ωB97M-V": 14.0, "PW6B95-D3(BJ)": 9.4, "PBE0-D3(BJ)": 3.1, "r²SCAN-D4": -18.7, "range": "32.7 kJ/mol, 289% of their mean size", "signs": "differ"}, "of_which_zero_point_kJ_mol": -3.6, "entropy_at_298_K_J_mol_K": -184.6, "parting": ["O–H 1.49 Å, order 0.21"], "forming": ["Mo–O 2.17 Å, order 0.55", "Mo–H 1.68 Å, order 0.58"], "other_bonds_between_the_two": ["C–H 1.82 Å, order 0.13"], "charge_on_the_first_reactants_atoms_e": 0.21, "structure_Å": "Mo 0.00 0.00 0.00; C 0.68 -0.83 1.96; H 0.37 -0.38 2.91; H 1.75 -1.05 1.91; C -0.20 -1.78 1.34; H -1.21 -1.99 1.72; C 0.24 -2.25 0.09; H 1.31 -2.40 -0.06; H -0.42 -2.83 -0.56; C 1.99 0.05 -1.32; H 2.54 -0.84 -1.62; C 2.19 0.81 -0.12; H 2.93 0.60 0.65; C 1.28 1.90 -0.12; H 1.21 2.68 0.64; C 0.50 1.82 -1.32; H -0.26 2.53 -1.64; C 0.94 0.67 -2.04; H 0.51 0.30 -2.97; C -1.26 0.76 1.26; O -1.96 1.27 2.03; C -2.75 -1.24 -0.85; H -2.54 -2.21 -0.37; H -3.27 -0.61 -0.09; H -3.45 -1.42 -1.68; O -1.59 -0.62 -1.34; H -1.46 0.63 -0.54"}], "lowest_complexes_found": [{"what": "the reactants' complex", "enthalpy_over_the_free_reactants_at_298_K_kJ_mol": {"ωB97M-V": -86.5, "PW6B95-D3(BJ)": -83.6, "PBE0-D3(BJ)": -83.8, "r²SCAN-D4": -90.3, "range": "6.7 kJ/mol, 8% of their mean size", "signs": "agree"}, "entropy_at_298_K_J_mol_K": -170.4, "parting": ["O–H 0.96 Å, order 0.93"], "forming": ["Mo–O 2.27 Å, order 0.27", "Mo–H 2.68 Å, order 0.03"], "charge_on_the_first_reactants_atoms_e": -0.18}]}], "rates": {"°C": [100, 200, 300, 400], "log10_rate_constant_cm3_per_molecule_and_s": {"ωB97M-V": [-17.7, -17.2, -16.8, -16.5], "PW6B95-D3(BJ)": [-17.1, -16.7, -16.4, -16.2], "PBE0-D3(BJ)": [-16.3, -16.1, -15.9, -15.7], "r²SCAN-D4": [-13.4, -13.8, -14.0, -14.1], "range": [4.3, 3.4, 2.8, 2.4]}, "ωB97M-V_log10_chance_per_collision": [-8.3, -7.9, -7.5, -7.3], "ωB97M-V_limited_at_300_°C_by": "a saddle", "ωB97M-V_tunnelling_factor_at_the_highest_saddle": [2.0, 1.5, 1.4, 1.2]}, "doubts": ["A single product has to lose its energy in collisions, so at a reactor's low pressure the rate can be far lower, or the product may fall apart in another way.", "Some of these results are doubtful; see the notes after them."], "notes_on_the_results": {"doubts": ["On the potential the singlet saddle's descent towards the products stops in a strained form, about 56 kJ/mol over them. The way between the two wasn't sought, so the barrier may be higher."]}, "run_times": ["search over shapes, conformers and spins, with the learned potential OrbMol-v2, 2 runs (6 to 21 atoms): 12 to 292 s each on 4 vCPUs (AMD EPYC).", "ωB97X-D3(BJ) relaxations and vibrations, and single points in four functionals, in PySCF (21 atoms): 5,896 s on 8 vCPUs (AMD EPYC).", "ωB97X-D3(BJ) relaxations and vibrations, and single points in four functionals, in PySCF (6 atoms): 31 s on 4 vCPUs (AMD EPYC).", "search over shapes, conformers and spins, with the learned potential OrbMol-v2 (27 atoms): 189 s on 16 vCPUs (AMD EPYC).", "ωB97X-D3(BJ) relaxations and vibrations, and single points in four functionals, in PySCF (27 atoms): 7,394 s on 16 vCPUs (AMD EPYC).", "search for a reaction's path, with the learned potential OrbMol-v2, 3 runs (27 atoms): 1,644 to 2,024 s each on 16 vCPUs (AMD EPYC).", "ωB97X-D3(BJ) saddle search and vibrations, and single points in four functionals, in PySCF (27 atoms): 2,135 s on 16 vCPUs (AMD EPYC).", "ωB97X-D3(BJ) relaxation of a complex, its vibrations, and single points in four functionals, in PySCF (27 atoms): 2,563 s on 16 vCPUs (AMD EPYC)."]}